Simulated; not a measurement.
{"reaction": "RhCl(CO) + PH3 → RhH(PH2)Cl(CO)", "what": "Oxidative addition in the gas: the metal inserts into the P–H bond of PH3.", "about": "One reaction of two uncharged molecules in the gas. The first is a precursor for atomic layer or chemical vapour deposition, a fragment of one or the product of its earlier exchanges, and the other a co-reactant, etchant, by-product or radical that it may meet. Such reactions run where doses overlap, and are only analogues of those on a surface. The reaction was listed by rule, so the same pair may react faster in another way, and its molecules may never have been made. Each is taken as a monomer, though some, such as BH3 and many of Al's, dimerise. Formulas show which atoms are joined, and no multiple bonds.", "method": {"program": "PySCF 2.15.1, in Gaussian basis sets with density fitting. Elements beyond Kr have scalar-relativistic core potentials, and lighter ones no relativity.", "search": "The learned potential OrbMol-v2 searched each molecule's shapes, conformers and spins. It sought the path from random guesses with the bonds half made, and by drawing the free molecules together, and followed each saddle down on both sides. Isomers of one complex are taken to interconvert freely.", "structures": "The lowest few forms of each molecule and the lowest path's saddles were relaxed in ωB97X-D3(BJ), in def2-TZVP with def2-SVP on C and H. So were that path's intermediates, and the reactants' complex and the deepest one where the potential binds them by over 34 kJ/mol, in one whole spin. That functional also gave the harmonic vibrations (by finite differences), the dipoles, the Mayer bond orders and the Hirshfeld charges, whose free atoms are spherical, spin-restricted Hartree–Fock ones.", "energies": "Single points on those structures in def2-TZVPD, with no counterpoise correction. ωB97M-V is the main method, and each molecule has the spin that is lowest in it. Open shells are unrestricted, and so is a singlet saddle, pair's complex or molecule with a partly filled d shell, where ωB97X-D3(BJ) finds that lower. Those states were tested for stability only in that functional, from which the others start. The d⁰ molecules of Cr, Ru and Os were tested too, unless a doubt says otherwise, but are taken as open shells only where all four functionals prefer that by 8 kJ/mol or more, since exact exchange favours it. Other singlet molecules are restricted and untested. r²SCAN has no exact exchange, and usually puts barriers too low. Spin–orbit coupling is left out, but for the levels of free O, OH and halogen atoms, which are from separate first-order PBE0 runs in our DFT code.", "CCSD(T)": "On restricted Hartree–Fock orbitals with a frozen core, in def2-TZVPP, plus MP2's change on going to def2-QZVPP. It isn't extrapolated to a complete basis. Transition metals' outer s and p shells, and the d shells of Ga to Br and In to I, are correlated in these valence bases with no counterpoise correction, which overbinds their saddles and complexes (by up to 26 kJ/mol, or 39%, in a few tests in MP2).", "thermal_terms": "Ideal gases at 1 bar, of rigid rotors with unscaled harmonic vibrations, each in one conformer. The entropy of modes under about 100 cm⁻¹ is damped by Grimme's formula. All the methods share these terms.", "rates": "Transition-state theory from the free reactants over each saddle, with Eckart's tunnelling. That is in series with their meeting, as hard spheres 5 Å across, and with the products' parting, by detailed balance with such a meeting (or for a single product, with its falling apart at kT/h). They're forward rates, in the limit of high pressure, with any complex in a steady state. An error of 10 kJ/mol changes one eightfold at 300 °C. The shared entropies' error can be tenfold too, and isn't in the spread."}, "known_errors": ["Against measurements on small molecules, ωB97M-V missed three of our five marks. Its reaction enthalpies are off by 7 kJ/mol on average (8%) in 27 cases with no transition metal, which passed, and by 20 (24%) in 14 with one, which missed. Its 16 rates of abstraction are off threefold on average, which passed. Its 12 other rates are off twentyfold, and their changes between like cases by 106%, which missed. The worst are its only two of transition metals: Ti(NMe2)4 with NH3 is ten million times too slow, for no known reason, and Fe(CO)4 with H2, which changes spin, 20,000 times too fast. Its 20 activation energies are off by 7 kJ/mol (42%), which missed. In that order CCSD(T), which lacks that Ti case, is off by 6%, 16%, elevenfold, eightfold and 21%. Four more cases have no calculated rate. Nearly all the rates are of silanes and germanes, and none is of Mo, W, Ru, Rh or Ir, nor of an exchange between centres, a silylation, an addition to an oxo or a transfer of O.", "In 47 random cases with a rate, most of them small, a separate search from other random starts gave one over ten times higher in 1 (2%), by 300,000 times, and over ten times lower in 2.", "DFT refines only the potential's lowest saddle for a stage, unless that fails. "], "molecules": {"RhCl(CO)": {"spin": "triplet", "other_spins_over_it_kJ_mol": {"singlet, as one determinant that mixes spins (⟨S²⟩ is 0.80 in ωB97M-V), so the pure spin's gap can be twice this": {"ωB97M-V": 21.3, "PW6B95-D3(BJ)": 18.3, "PBE0-D3(BJ)": 21.6, "r²SCAN-D4": 25.5}}, "charges_e": ["Rh +0.40"], "dipole_D": 4.34, "symmetry_number": 1}, "PH3": {"spin": "singlet", "reacting_bonds": ["P–H 1.42 Å, order 0.98"], "charges_e": ["P +0.02"], "dipole_D": 0.72, "symmetry_number": 3}, "RhH(PH2)Cl(CO)": {"spin": "singlet", "reacting_bonds": ["Rh–P 2.25 Å, order 1.16", "Rh–H 1.50 Å, order 0.93"], "charges_e": ["Rh +0.31"], "dipole_D": 3.31, "symmetry_number": 1}}, "the_parted_bond_in_the_product": "P–H 2.64 Å, order 0.06", "reaction_enthalpy_at_298_K_kJ_mol": {"ωB97M-V": -121.9, "PW6B95-D3(BJ)": -135.8, "PBE0-D3(BJ)": -144.6, "r²SCAN-D4": -180.9, "CCSD(T)": -160.8, "range": "59.0 kJ/mol, 40% of their mean size", "signs": "agree"}, "of_which_zero_point_kJ_mol": 8.6, "reaction_entropy_at_298_K_J_mol_K": -142.4, "ωB97M-V_reaction_free_energy_at_1_bar_kJ_mol": {"100 °C": -68.9, "200 °C": -55.0, "300 °C": -41.3, "400 °C": -27.8}, "paths": [{"whole_spin": "singlet", "tries": 88, "path": "The lowest found. A lower one may exist.", "stages": [{"saddle_between": "the reactants' complex and the product, by descents in DFT", "imaginary_mode_cm-1": "653i", "enthalpy_over_the_free_reactants_at_298_K_kJ_mol": {"ωB97M-V": -63.9, "PW6B95-D3(BJ)": -77.9, "PBE0-D3(BJ)": -82.4, "r²SCAN-D4": -101.4, "CCSD(T)": -89.0, "range": "37.5 kJ/mol, 45% of their mean size", "signs": "agree"}, "of_which_zero_point_kJ_mol": 6.3, "entropy_at_298_K_J_mol_K": -147.9, "parting": ["P–H 1.51 Å, order 0.77"], "forming": ["Rh–P 2.25 Å, order 0.82", "Rh–H 1.92 Å, order 0.23"], "charge_on_the_first_reactants_atoms_e": -0.12, "structure_Å": "Rh 0.00 0.00 0.00; C -1.45 1.09 0.42; O -2.34 1.76 0.68; Cl 1.86 -1.17 -0.55; P -0.93 -1.78 1.02; H -1.11 -1.50 -0.44; H -2.31 -1.98 1.18; H -0.47 -3.08 0.76"}]}, {"whole_spin": "triplet", "tries": 192, "path": "The lowest found. A lower one may exist.", "stages": [{"saddle_between": "the reactants' complex and the product, by descents in DFT", "imaginary_mode_cm-1": "181i", "enthalpy_over_the_free_reactants_at_298_K_kJ_mol": {"ωB97M-V": 14.7, "PW6B95-D3(BJ)": 1.9, "PBE0-D3(BJ)": -14.1, "r²SCAN-D4": -51.8, "CCSD(T)": -16.4, "range": "66.5 kJ/mol, 336% of their mean size", "signs": "differ"}, "of_which_zero_point_kJ_mol": -0.1, "entropy_at_298_K_J_mol_K": -125.4, "parting": ["P–H 2.13 Å, order 0.19"], "forming": ["Rh–P 2.19 Å, order 1.15", "Rh–H 1.57 Å, order 0.73"], "charge_on_the_first_reactants_atoms_e": -0.1, "spin_on_them": 1.29, "structure_Å": "Rh 0.00 0.00 0.00; C -1.70 0.01 -0.92; O -2.71 -0.14 -1.42; Cl 0.23 1.50 1.72; P 0.50 -2.10 0.35; H 0.34 -3.12 -0.61; H 0.50 -0.74 -1.29; H 1.75 -2.49 0.89"}], "lowest_complexes_found": [{"what": "the reactants' complex", "enthalpy_over_the_free_reactants_at_298_K_kJ_mol": {"ωB97M-V": -83.5, "PW6B95-D3(BJ)": -86.7, "PBE0-D3(BJ)": -96.8, "r²SCAN-D4": -107.4, "range": "23.9 kJ/mol, 26% of their mean size", "signs": "agree"}, "entropy_at_298_K_J_mol_K": -120.6, "parting": ["P–H 1.41 Å, order 0.96"], "forming": ["Rh–P 2.37 Å, order 0.70", "Rh–H 3.22 Å, order 0.00"], "charge_on_the_first_reactants_atoms_e": -0.19, "spin_on_them": 1.86}]}], "rates": {"whole_spin": "singlet", "°C": [100, 200, 300, 400], "log10_rate_constant_cm3_per_molecule_and_s": {"ωB97M-V": [-9.4, -9.3, -9.3, -9.3], "PW6B95-D3(BJ)": [-9.4, -9.3, -9.3, -9.3], "PBE0-D3(BJ)": [-9.4, -9.3, -9.3, -9.3], "r²SCAN-D4": [-9.4, -9.3, -9.3, -9.3], "CCSD(T)": [-9.4, -9.3, -9.3, -9.3], "range": [0.0, 0.0, 0.0, 0.0]}, "ωB97M-V_log10_chance_per_collision": [0.0, 0.0, 0.0, -0.1], "ωB97M-V_limited_at_300_°C_by": "the reactants' meeting, so this is only a ceiling, and the need to line up can make the real rate far lower", "ωB97M-V_tunnelling_factor_at_the_highest_saddle": [1.0, 1.0, 1.0, 1.0]}, "doubts": ["A single product has to lose its energy in collisions, so at a reactor's low pressure the rate can be far lower, or the product may fall apart in another way.", "Some of these results are doubtful; see the notes after them."], "notes_on_the_results": {"doubts": ["The rate is the singlet path's, which the reactants in their lowest spins can reach only by a change of spin. That crossing wasn't calculated, and can make it far slower.", "The triplet path, which the reactants enter with no crossing, gives a log10 rate constant of -13.9 at 300 °C in ωB97M-V, which is what would remain if they never crossed on the way in.", "Its highest saddle lies below the free reactants in electronic energy, where transition-state theory overstates the rate. No barrier was sought on the way into the complex before it."]}, "run_times": ["search over shapes, conformers and spins, with the learned potential OrbMol-v2, 3 runs (4 to 8 atoms): 14 to 33 s each on 4 vCPUs (AMD EPYC, Intel Xeon).", "ωB97X-D3(BJ) relaxations and vibrations, and single points in four functionals, in PySCF, 2 runs (4 to 8 atoms): 345 to 3,110 s each on 16 vCPUs (Intel Xeon).", "ωB97X-D3(BJ) relaxations and vibrations, and single points in four functionals, in PySCF (4 atoms): 21 s on 4 vCPUs (AMD EPYC).", "search for a reaction's path, with the learned potential OrbMol-v2, 3 runs (8 atoms): 142 to 276 s each on 16 vCPUs (AMD EPYC).", "ωB97X-D3(BJ) saddle search and vibrations, and single points in four functionals, in PySCF, 3 runs (8 atoms): 686 to 1,791 s each on 8 vCPUs (AMD EPYC, Intel Xeon).", "CCSD(T) in a triple-zeta basis, and MP2 in that and a quadruple-zeta one, in PySCF, 3 runs (4 to 8 atoms): 470 to 1,082 s each on 8 vCPUs (AMD EPYC, Intel Xeon).", "ωB97X-D3(BJ) relaxation of a complex, its vibrations, and single points in four functionals, in PySCF, 2 runs (8 atoms): 678 to 714 s each on 8 vCPUs (AMD EPYC, Intel Xeon).", "CCSD(T) in a triple-zeta basis, and MP2 in that and a quadruple-zeta one, in PySCF, 2 runs (8 atoms): 2,406 to 2,885 s each on 16 vCPUs (AMD EPYC).", "CCSD(T) in a triple-zeta basis, and MP2 in that and a quadruple-zeta one, in PySCF (4 atoms): 7 s on 4 vCPUs (AMD EPYC)."]}